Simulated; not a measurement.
{"formula": "Ag2P2O7", "space_group": "C2/c", "property": "effective masses", "method": {"name": "r²SCAN without spin–orbit coupling or phonons, as the bare bands' conductivity masses, averaged over each edge's carriers at 300 K", "program": "The DFT code and BoltzTraP2 26.3.1", "known_error": "We have no test on magnets or on bands as narrow as its electrons', whose masses depend strongly on the functional, and whose real carriers often hop as small polarons."}, "notes": ["A carrier's mass is the harmonic mean over directions.", "The distance to the next band is the least at one k-point, among the states within 0.1 eV of the edge.", "A density-of-states mass is that of one band with both spins which would hold as many carriers.", "The moments are held in their order, which a real crystal may have lost at 300 K. Another order, even of nearly the same energy, can halve or double a heavy mass.", "Coordinates of k are in the reciprocal axes of the conventional cell.", "The remaining notes are on the crystal's structure and ground state.", "r²SCAN can choose the wrong magnetic order, or give one to a crystal that really has none."], "caution": "Some of these results are doubtful; see the notes after them.", "structure": {"cell": {"a": 13.695, "b": 5.066, "c": 8.607, "beta": 97.22}, "sites": [["Ag", "4a", 0, 0, 0], ["Ag", "4c", 0.25, 0.25, 0], ["P", "8f", 0.1069, 0.3888, 0.2622], ["O", "4e", 0, 0.5317, 0.25], ["O", "8f", 0.1101, 0.2701, 0.0963], ["O", "8f", 0.1117, 0.1819, 0.3896], ["O", "8f", 0.1829, 0.3958, 0.7847]], "relaxed_in": "r²SCAN", "starting_structure": "a guess, made by putting other elements into another crystal's structure, and relaxing or resizing it with learned potentials"}, "values": {"electron_mass_mₑ": 3.5, "electron_masses_by_direction_mₑ": {"at 23° from [101]": 1.9, "at 3° from [10−1]": 4.2, "along b": 12}, "electron_density_of_states_mass_mₑ": 3.8, "effective_density_of_conduction_states_at_300_K_per_cm3": 1.9e+20, "conduction_bottom_at": "zone-boundary point k = (1, 0, 0)", "distance_to_the_next_conduction_band_of_its_spin_eV": 0.12, "distance_to_the_conduction_bottom_of_the_other_spin_eV": 0.04, "hole_mass_mₑ": 2.7, "hole_masses_by_direction_mₑ": {"at 20° from the normal to the ab plane": 1.8, "along b": 3.4, "at 20° from a": 3.8}, "hole_density_of_states_mass_mₑ": 3.5, "effective_density_of_valence_states_at_300_K_per_cm3": 1.7e+20, "valence_top_at": "near k = (0, 0.17, 0)", "distance_to_the_next_valence_band_of_its_spin_eV": 0.11, "distance_to_the_valence_top_of_the_other_spin_eV": 0.06}, "ground_state": {"method": "r²SCAN", "program": "dft", "energy_above_hull_meV_per_atom": 0, "magnetic_order": "ferrimagnetic"}, "notes_on_the_results": {"notes": ["HSE06 puts the conduction bottom near k = (1, 0.2, 0), so the electrons' masses may differ from these.", "The gap of these bands, 0.59 eV, is well under HSE06's, 2.05, so their edges may be other states than the real ones, or have other shapes.", "The remaining notes are on the crystal's structure and ground state.", "Its opposed Ag moments are equal, as in an antiferromagnet, and it counts as ferrimagnetic only because no symmetry relates their sites.", "Without a U, the gap in r²SCAN of a compound with moments on an open d shell can be several times too narrow."]}, "run_times": {"this_property": ["r²SCAN single point with band energies, 7 runs (22 atoms, 162 k-points, spin-polarised): from 18 s (bands at 19 k-points) to 67 s (bands at 320 k-points) on 16 vCPUs (AMD EPYC), summing to 4.8 min.", "BoltzTraP2, band interpolation and Boltzmann transport (22 atoms, 8 bands, 587 irreducible k-points): 29 s on 4 vCPUs (Intel Xeon).", "Together these used 79 vCPU-minutes."]}}